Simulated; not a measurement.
{"formula": "Mn2Al9", "space_group": "P2_1/c", "property": "surface energy and work function", "of": {"face": "(0 1 0)", "termination": "half a plane of Al, with Al at 0.37 Å and MnAl at 0.73 Å beneath it as cut"}, "method": {"name": "r²SCAN on a slab", "program": "dft"}, "notes": ["The cut leaves half of one plane on each side, and a face that ends in a whole plane can have very different values.", "The cut breaks 34.8 Al–Al (2.69 to 3.12 Å) and 13.5 Mn–Al (2.40 to 2.63 Å) bonds per nm², for the two new faces together.", "The slab is bare and stoichiometric. A learned potential (PET-OMat) chose its cut and starting positions, from which r²SCAN relaxed it.", "The remaining notes are on the crystal's structure and ground state.", "r²SCAN can give a metal moments that are too large, or that the real one lacks, and can choose the wrong order."], "caution": "Some of these results are doubtful; see the notes after them.", "structure": {"cell": {"a": 6.347, "b": 6.541, "c": 8.338, "beta": 101.89}, "sites": [["Mn", "4e", 0.2881, 0.1106, 0.8746], ["Al", "2a", 0, 0, 0], ["Al", "4e", 0.0662, 0.6977, 0.2227], ["Al", "4e", 0.2145, 0.1123, 0.5633], ["Al", "4e", 0.3626, 0.7459, 0.4909], ["Al", "4e", 0.3925, 0.0568, 0.2327]], "relaxed_in": "r²SCAN", "starting_structure": "a guess, made by putting other elements into another crystal's structure, and relaxing or resizing it with learned potentials", "slab": {"atoms": 88, "thickness_A": 13.1, "surface_cell": {"a": 8.34, "b": 12.69, "gamma": 101.9}}}, "values": {"surface_energy_J_per_m2": null, "work_function_eV": null}, "ground_state": {"method": "r²SCAN", "program": "dft", "energy_above_hull_meV_per_atom": 97, "magnetic_order": "antiferromagnetic"}, "notes_on_the_results": {"notes": ["The slab, or the cell that it's set against, may not have kept the crystal's state of spins and orbitals. More than 3.5 Å below the face, neighbouring atoms move 0.5 Å against each other as the slab relaxes, so it may no longer be a piece of this crystal. So its figures are unreliable, and none is given as a value.", "The remaining notes are on the crystal's structure and ground state.", "The crystal's relaxation moved far from the starting structure."], "on_the_method": {"known_error": "None applies, since it gives no value."}}, "run_times": {"this_property": ["The learned potential PET-OMat, first guess at the structure, which DFT may not use (22 atoms): 10 s on 4 vCPUs (Intel Xeon).", "The learned potential PET-OMat, screening and relaxations of candidate slabs, 4 runs: from 98 s (at most 200 atoms, 1 face) to 4.8 min (at most 96 atoms, 12 faces) on 16 vCPUs, summing to 10 min.", "r²SCAN relaxation in a fixed cell, 6 runs (spin-polarised, cell with vacuum): from 2.3 min (44 atoms, 36 k-points, 5 steps) to 6.0 min (88 atoms, 15 k-points, 13 steps) on 16 vCPUs, summing to 23 min.", "r²SCAN single point, 11 runs (spin-polarised): from 71 s (22 atoms, 648 k-points) to 19 min (88 atoms, 45 k-points, cell with vacuum) on 16 vCPUs, summing to 53 min.", "Together these used 23 vCPU-hours.", "These runs were for 6 cuts of its faces together."]}}